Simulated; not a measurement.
{"formula": "Rb2HfSi2O7", "space_group": "P2_1/m", "property": "orbital make-up of the electronic states", "method": {"name": "r²SCAN, with Löwdin's projections of the states", "program": "our DFT code", "known_error": "In our tests on 61 crystals, our DFT code and VASP agreed within 0.05 eV on a centre and 1 point on a share nine times in ten, but another choice of orbitals often changes a share by 10 to 60% of itself, and typically moves a centre by 0.1 eV, or by 0.3 for an early metal's d and 0.7 for a metal's p."}, "notes": ["Our DFT code projects the states on free atoms' orbitals, made orthogonal by Löwdin's method, and our own script averages over energy, so counts and shares are approximate.", "A shell's centre is the mean energy of the middle 80% of its filled states, over all its element's atoms, and its marks are the means around their 10% and 90% points. Its count includes its share of the bonds, so a formally empty shell has one too.", "What a shell has below the lowest energy that is counted, as in the 2s bands of N, O and F, is left out, so its count can be short.", "Energies are from the valence-band top, and states are counted down to −12 eV, or −17 for Rb 4p. A shell may have gaps between its marks, so its centre is a mean and needn't be a level. Weight in a distant band can pull a mark far out, and the centre too.", "The shares of the highest filled and the lowest empty state are means over any states that are degenerate with them. Those within 0.3 eV can differ, since a flatter band nearby can outweigh that state.", "These states are calculated without spin–orbit coupling, which would split Hf 5d and Rb 4p.", "The remaining notes are on the crystal's structure and ground state.", "The gap in r²SCAN is typically 20 to 30% too narrow, by our tests."], "caution": "Some of these results are doubtful; see the notes after them.", "values": {"filled_shells": {"Rb 4p": {"electrons_per_atom": 6.0, "centre_eV": -8.99, "lower_mark_eV": -9.3, "upper_mark_eV": -8.5}, "Hf 5d": {"electrons_per_atom": 1.7, "centre_eV": -3.29, "lower_mark_eV": -5.7, "upper_mark_eV": -1.5}, "Si 3p": {"electrons_per_atom": 0.9, "centre_eV": -4.06, "lower_mark_eV": -7.0, "upper_mark_eV": -1.7}, "O 2p": {"electrons_per_atom": 5.1, "centre_eV": -2.33, "lower_mark_eV": -5.4, "upper_mark_eV": -0.5}}, "shares_within_0.3_eV_of_the_valence_band_top_percent": {"O 2p": 98, "the rest": 1}, "shares_within_0.3_eV_of_the_conduction_band_bottom_percent": {"Hf 5d": 27, "Si 3p": 8, "O 2p": 3, "the rest": 62}, "shares_of_the_highest_filled_state_percent": {"O 2p": 99, "the rest": 1}, "shares_of_the_lowest_empty_state_percent": {"Hf 5d": 15, "Si 3p": 6, "O 2p": 1, "the rest": 78}}, "structure": {"cell": {"a": 7.212, "b": 5.627, "c": 9.031, "beta": 107.71}, "sites": [["Rb", "2e", 0.185, 0.25, 0.0438], ["Rb", "2e", 0.3066, 0.25, 0.4682], ["Hf", "2e", 0.7705, 0.25, 0.2388], ["Si", "2e", 0.5682, 0.25, 0.8256], ["Si", "2e", 0.9054, 0.25, 0.6664], ["O", "2e", 0.691, 0.25, 0.6977], ["O", "2e", 0.7224, 0.25, 0.9979], ["O", "2e", 0.8478, 0.25, 0.4787], ["O", "4f", 0.0172, 0.0112, 0.7453], ["O", "4f", 0.4376, 0.0111, 0.7861]], "relaxed_in": "r²SCAN", "starting_structure": "a guess, made by putting other elements into another crystal's structure, and relaxing or resizing it with learned potentials"}, "ground_state": {"method": "r²SCAN", "program": "our DFT code", "energy_above_hull_meV_per_atom": 0, "magnetic_order": "none"}, "notes_on_the_results": {"notes": ["The highest energy at which Rb 4p holds most of the states is −8.59 eV, and the next band begins 0.75 eV above that.", "The rest of the states lies in shells that aren't named, such as most elements' outer s, or in no orbital, as between the atoms. At the conduction-band bottom it is so large that the named shells are a poor description. Most metals' empty p shells aren't projected on, so their neighbours' counts and shares take in part of that weight."]}, "run_times": {"this_property": ["Our DFT code, r²SCAN single point with density of states (24 atoms, 60 k-points, 560-point k-mesh for the density of states): 49 s on 16 vCPUs (Intel Xeon)."]}}